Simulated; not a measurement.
{"formula": "Ba2LaB18", "space_group": "P4/mmm", "property": "orbital make-up of the electronic states", "method": {"name": "r²SCAN, with Löwdin's projections of the states", "program": "our DFT code", "known_error": "In our tests on 61 crystals, our DFT code and VASP agreed within 0.05 eV on a centre and 1 point on a share nine times in ten, but another choice of orbitals often changes a share by 10 to 60% of itself, and typically moves a centre by 0.1 eV, or by 0.3 for an early metal's d and 0.7 for a metal's p."}, "notes": ["Our DFT code projects the states on free atoms' orbitals, made orthogonal by Löwdin's method, and our own script averages over energy, so counts and shares are approximate.", "A shell's centre is the mean energy of the middle 80% of its filled states, over all its element's atoms, and its marks are the means around their 10% and 90% points. Its count includes its share of the bonds, so a formally empty shell has one too.", "Energies are from the Fermi level, and states are counted down to −12 eV, or −17 for Ba 5p, La 5d and B 2p. A shell may have gaps between its marks, so its centre is a mean and needn't be a level. Weight in a distant band can pull a mark far out, and the centre too.", "Densities of states are of both spins, and are converged to about 5%, except beside narrow peaks and in dips. Those at the Fermi level are averaged over about 0.1 eV, so beside a steep edge they take in its tail.", "The rest of the states lies in shells that aren't named, such as most elements' outer s, or in no orbital, as between the atoms. Most metals' empty p shells aren't projected on, so their neighbours' counts and shares take in part of that weight.", "The empty d shell of Ba is projected on for the shares, and not for the counts.", "The d shells of Ba and La are wide enough to take in part of the neighbours' states, so their weight in the filled states and at the Fermi level can be too high.", "The f shell of La is empty in the free atom, so its count is mixed in from other states, and its weight in the filled states and at the Fermi level depends much on the projection.", "These states are calculated without spin–orbit coupling, which would split Ba 5p."], "structure": {"cell": {"a": 4.223, "c": 12.684}, "sites": [["Ba", "2g", 0, 0, 0.3332], ["La", "1a", 0, 0, 0], ["B", "2h", 0.5, 0.5, 0.0658], ["B", "2h", 0.5, 0.5, 0.2631], ["B", "2h", 0.5, 0.5, 0.4011], ["B", "4o", 0.2043, 0.5, 0.5], ["B", "8t", 0.2028, 0.5, 0.1634]], "relaxed_in": "r²SCAN", "starting_structure": "a guess, made by putting other elements into another crystal's structure, and relaxing or resizing it with learned potentials"}, "values": {"filled_shells": {"Ba 5p": {"electrons_per_atom": 5.9, "centre_eV": -12.91, "lower_mark_eV": -13.5, "upper_mark_eV": -8.9}, "La 5d": {"electrons_per_atom": 1.6, "centre_eV": -4.53, "lower_mark_eV": -9.8, "upper_mark_eV": -0.6}, "La 4f": {"electrons_per_atom": 0.2, "centre_eV": -2.91, "lower_mark_eV": -6.6, "upper_mark_eV": -0.5}, "B 2p": {"electrons_per_atom": 2.5, "centre_eV": -5.04, "lower_mark_eV": -11.7, "upper_mark_eV": -2.1}}, "states_at_the_fermi_level_per_eV_per_atom": 0.059, "mean_states_per_eV_per_atom_in_ranges_from_the_fermi_level": {"−1.5 to 0 eV": 0.061, "−0.3 to 0 eV": 0.055, "0 to 0.3 eV": 0.067, "0 to 1.5 eV": 0.14}, "shares_at_the_fermi_level_percent": {"B 2p": 49, "La 5d": 24, "Ba 5d": 18, "La 4f": 7, "the rest": 2}, "states_at_the_fermi_level_per_eV_per_atom_of_its_element": {"Ba 5d": 0.11, "La 5d": 0.3, "La 4f": 0.083, "B 2p": 0.034}}, "ground_state": {"method": "r²SCAN", "program": "our DFT code", "energy_above_hull_meV_per_atom": 0, "magnetic_order": "none"}, "notes_on_the_results": {"notes": ["Within 1.5 eV of the Fermi level the density of states, per eV and atom and averaged over about 0.1 eV, is highest (0.35) at the upper end of that range. Within 1.5 eV of the Fermi level it is lowest (0.033) at −1.00 eV."]}, "run_times": {"this_property": ["Our DFT code, r²SCAN single point with density of states, 2 runs (21 atoms, 243 k-points, 1,536-point k-mesh for the density of states): 20 to 21 s each on 16 vCPUs (AMD EPYC).", "Of these, the runs added for the analysis of the shells (methods run: r²SCAN) used 5.3 vCPU-minutes.", "Of these, the runs added for the analysis of the Fermi level (methods run: r²SCAN) used 5.6 vCPU-minutes.", "A calculation may also rest on runs that weren't added for it."]}}